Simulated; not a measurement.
{"title": "S dissolved in Rh, between its sites and at its vacancies", "series": ["Light impurities in Rh, at vacancies", "Light impurities in Rh, between the sites", "S in elemental metals, at vacancies", "S in elemental metals, between the sites"], "method": "Plane-wave PAW DFT in VASP 6.6.1, in a neutral periodic cell of the ideal crystal, of fixed size, with no spin–orbit coupling. The supercells have no spin, though PBEsol tested the guest's main structures for a moment. The learned potentials PET-OMat-S 1.0 and PET-MAD-S 1.6 proposed structures and shaped the optimiser's steps, and give none of the values. r²SCAN relaxed them with quicker settings: a coarse 2×2×2 k-mesh, a smearing of 0.2 eV, a cutoff of 400 eV, and softer PAW datasets, some with fewer semicore shells. Those also gave the guest's force constants, by central differences with the host held still. Its final energies are single points at 500 eV, with the recommended or harder datasets, on a 5×5×5 mesh in the coarse mesh's density (Harris's energy), extrapolated from a smearing of 0.1 eV to none. For those each structure was given any symmetry that it had within 0.1 Å, and stretched to those datasets' lattice, which was relaxed at 800 eV. r²SCAN+rVV10, PBEsol and RPBE gave single points at those structures on the coarse mesh, stretched to each one's own lattice (for r²SCAN+rVV10 only to first order, by the pressure), and take r²SCAN's correction for the mesh and its force constants. Each relaxed its own gases and elements.", "search": "Each potential relaxed the guest from starts all over the crystal and within 2.8 Å of each vacancy, and shook the lowest forms. r²SCAN screened the unlike low ones by single points, and relaxed the likeliest. A lower form can be missed, and the guest meets no other defect or guest. Twenty random cases were searched again, harder and from another seed but with the same potentials. They gave no lower interstitial, and one trap that was 0.04 eV lower. ", "definitions": "A solution energy is that of putting one guest atom in the crystal, in the lowest form found, and is positive where that costs energy. It's static unless it has the zero-point energies, of the guest and the gas alone. At a vacancy the guest may take the empty site or lie beside it, and the removed atom joins the host. A binding energy is that gained when an interstitial guest meets a vacancy that is already there. A solubility is the guests per host atom in equilibrium with 1 bar of each named gas, for an ideal gas and guests that don't meet. Above about −2 it only says how far the guest's activity must fall for the solution to be dilute, and any compound that the guest forms with the host would cap it. Values at a temperature count the guest's own harmonic vibrations and its equivalent places, but not the host's vibrations, expansion, melting or changes of phase, which can be worth a decade or two. A relaxation volume is the defect's swelling of the crystal at a fixed shape: the rise in the cell's pressure times its volume, over the bulk modulus for an even scaling of the perfect crystal. A free crystal's can differ much where the crystal is anisotropic or its atoms shift under pressure, and a small one even in sign. The strain energy is roughly what the even swelling would release, and hasn't been taken off.", "known_errors": "We found no sound measurement for this sort of guest and host, so these values are unchecked. In tests, a still finer mesh moved solution and binding energies by up to 0.07 eV (6%) in eight cases, harder datasets at 600 eV by up to 0.04 eV (1%) in six, and a self-consistent density moved five solution energies by up to 0.03 eV (1%). Seventeen metals' vacancies were within 3% of a second program's. The fine mesh's own correction can be 0.6 eV (20 to 60%), so the other methods, which borrow it, aren't wholly independent. The cell's size wasn't tested. Relaxation volumes come from the coarse mesh, and were up to 12% off for five interstitials, and probably about 20% for copper's vacancy, though one doubtful test gave 50%.", "host": {"name": "Rh", "structure": "face-centred cubic", "space_group": "Fm-3m (225)", "r²SCAN lattice constants, Å": [3.806, 3.806, 3.806], "r²SCAN bulk modulus, under a uniform stretch with no relaxation, GPa": 282, "supercell": "108 sites, about 11 Å or more from their images"}, "forms": {"as an interstitial": {"solution energy, eV": {"from S₂ gas": {"static": {"r²SCAN": 1.28, "r²SCAN+rVV10": 1.23, "PBEsol": 1.19, "RPBE": 1.29}, "with zero-point energies": {"r²SCAN": 1.34, "r²SCAN+rVV10": 1.3, "PBEsol": 1.26, "RPBE": 1.35}}, "from H₂S, leaving H₂": {"static": {"r²SCAN": 2.1, "r²SCAN+rVV10": 2.05, "PBEsol": 2.16, "RPBE": 2.06}, "with zero-point energies": {"r²SCAN": 2.05, "r²SCAN+rVV10": 2.0, "PBEsol": 2.11, "RPBE": 2.01}}}, "agreement": "r²SCAN, r²SCAN+rVV10, PBEsol and RPBE put the static solution energy from S₂ gas from 1.19 to 1.29 eV, a spread of 8% of r²SCAN's value.", "log₁₀ of the solubility in this form": {"under S₂": {"100 °C": {"r²SCAN": -23.3, "r²SCAN+rVV10": -22.6, "PBEsol": -22.1, "RPBE": -23.4}, "400 °C": {"r²SCAN": -15.3, "r²SCAN+rVV10": -14.9, "PBEsol": -14.6, "RPBE": -15.4}, "800 °C": {"r²SCAN": -11.5, "r²SCAN+rVV10": -11.3, "PBEsol": -11.1, "RPBE": -11.6}}, "under H₂S and H₂": {"100 °C": {"r²SCAN": -31.2, "r²SCAN+rVV10": -30.5, "PBEsol": -32.0, "RPBE": -30.7}, "400 °C": {"r²SCAN": -18.6, "r²SCAN+rVV10": -18.3, "PBEsol": -19.1, "RPBE": -18.4}, "800 °C": {"r²SCAN": -12.7, "r²SCAN+rVV10": -12.5, "PBEsol": -13.0, "RPBE": -12.6}}}, "r²SCAN's lowest form": {"form": "The guest lies 1.9 Å from the nearest site, which is one of Rh.", "guest's nearest atoms' distances, Å": {"Rh": [2.14, 2.14, 2.14, 2.14, 2.14, 2.14]}, "guest's Bader charge, e": -0.21, "guest's Bader volume, Å³": 10.0, "quanta of the guest's vibrations, meV": [57, 57, 57], "relaxation volume, Å³": 19.1, "strain energy of the fixed cell, eV": 0.21, "atoms around the guest (x y z from it, Å)": "Rh 0.00 0.00 -2.14; Rh 0.00 0.00 2.14; Rh -2.14 0.00 0.00; Rh 2.14 0.00 0.00; Rh 0.00 -2.14 0.00; Rh 0.00 2.14 0.00; Rh -1.93 -1.93 -1.93; Rh -1.93 1.93 -1.93; Rh 1.93 -1.93 -1.93; Rh 1.93 1.93 -1.93; Rh -1.93 -1.93 1.93; Rh -1.93 1.93 1.93; Rh 1.93 -1.93 1.93; Rh 1.93 1.93 1.93"}}, "at a vacancy": {"lone vacancy's formation energy, eV": {"r²SCAN": 1.81, "r²SCAN+rVV10": 2.0, "PBEsol": 2.13, "RPBE": 1.72}, "solution energy, with the making of the vacancy, eV": {"from S₂ gas": {"static": {"r²SCAN": 0.37, "r²SCAN+rVV10": 0.25, "PBEsol": 0.21, "RPBE": 0.66}, "with zero-point energies": {"r²SCAN": 0.38, "r²SCAN+rVV10": 0.26, "PBEsol": 0.22, "RPBE": 0.67}}, "from H₂S, leaving H₂": {"static": {"r²SCAN": 1.19, "r²SCAN+rVV10": 1.06, "PBEsol": 1.17, "RPBE": 1.43}, "with zero-point energies": {"r²SCAN": 1.09, "r²SCAN+rVV10": 0.96, "PBEsol": 1.07, "RPBE": 1.33}}}, "binding energy, eV": {"static": {"r²SCAN": 2.72, "r²SCAN+rVV10": 2.99, "PBEsol": 3.12, "RPBE": 2.35}, "with zero-point energies": {"r²SCAN": 2.78, "r²SCAN+rVV10": 3.04, "PBEsol": 3.17, "RPBE": 2.4}}, "agreement": "r²SCAN, r²SCAN+rVV10, PBEsol and RPBE put the static binding energy from 2.35 to 3.12 eV, a spread of 28% of r²SCAN's value.", "log₁₀ of the vacancies per host atom that would trap half of the guests": {"100 °C": {"r²SCAN": -38.9, "r²SCAN+rVV10": -42.5, "PBEsol": -44.3, "RPBE": -33.9}, "400 °C": {"r²SCAN": -22.4, "r²SCAN+rVV10": -24.4, "PBEsol": -25.4, "RPBE": -19.6}, "800 °C": {"r²SCAN": -14.8, "r²SCAN+rVV10": -16.1, "PBEsol": -16.7, "RPBE": -13.1}}, "log₁₀ of the solubility in this form, with vacancies in equilibrium": {"under S₂": {"100 °C": {"r²SCAN": -8.8, "r²SCAN+rVV10": -7.1, "PBEsol": -6.6, "RPBE": -12.7}, "400 °C": {"r²SCAN": -6.4, "r²SCAN+rVV10": -5.5, "PBEsol": -5.2, "RPBE": -8.6}, "800 °C": {"r²SCAN": -5.2, "r²SCAN+rVV10": -4.7, "PBEsol": -4.5, "RPBE": -6.6}}, "under H₂S and H₂": {"100 °C": {"r²SCAN": -16.7, "r²SCAN+rVV10": -15.0, "PBEsol": -16.5, "RPBE": -20.1}, "400 °C": {"r²SCAN": -9.8, "r²SCAN+rVV10": -8.8, "PBEsol": -9.7, "RPBE": -11.6}, "800 °C": {"r²SCAN": -6.4, "r²SCAN+rVV10": -5.8, "PBEsol": -6.3, "RPBE": -7.6}}}, "in r²SCAN": {"form": "The guest is on a site of Rh, 0.53 Å from its centre.", "guest's nearest atoms' distances, Å": {"Rh": [2.37, 2.37, 2.37, 2.37, 2.76, 2.76, 2.76, 2.76]}, "guest's Bader charge, e": -0.34, "guest's Bader volume, Å³": 13.6, "quanta of the guest's vibrations, meV": [20, 20, 26], "relaxation volume, Å³": 1.8, "strain energy of the fixed cell, eV": 0.0, "atoms around the guest (x y z from it, Å)": "Rh -1.92 1.38 0.00; Rh 1.92 1.38 0.00; Rh 0.00 1.38 -1.92; Rh 0.00 1.38 1.92; Rh -1.91 -0.55 -1.91; Rh 1.91 -0.55 -1.91; Rh -1.91 -0.55 1.91; Rh 1.91 -0.55 1.91; Rh -1.90 -2.44 0.00; Rh 1.90 -2.44 0.00; Rh 0.00 -2.44 -1.90; Rh 0.00 -2.44 1.90; Rh 0.00 3.31 0.00"}}}, "run_times": ["a perfect crystal, relaxed in r²SCAN in VASP, 3 runs (1 atoms): 52 to 137 s each on 32 vCPUs (AMD EPYC, Intel Xeon).", "a perfect crystal, relaxed in PBEsol in VASP, 2 runs (1 atoms): 45 to 50 s each on 32 vCPUs (AMD EPYC).", "a perfect crystal, relaxed in RPBE in VASP, 2 runs (1 atoms): 49 s each on 32 vCPUs (AMD EPYC).", "a perfect crystal, relaxed in r²SCAN+rVV10 in VASP, 2 runs (1 atoms): 92 to 98 s each on 32 vCPUs (AMD EPYC).", "a reference gas, relaxed in r²SCAN in VASP, with its vibrations, 3 runs (2 to 3 atoms): 197 to 384 s each on 16 vCPUs (AMD EPYC).", "a reference gas, relaxed in PBEsol in VASP, with its vibrations, 3 runs (2 to 3 atoms): 159 to 232 s each on 16 vCPUs (AMD EPYC).", "a reference gas, relaxed in RPBE in VASP, with its vibrations, 3 runs (2 to 3 atoms): 90 to 222 s each on 16 vCPUs (AMD EPYC, Intel Xeon).", "a reference gas, relaxed in r²SCAN+rVV10 in VASP, with its vibrations, 3 runs (2 to 3 atoms): 550 to 1,131 s each on 16 vCPUs (AMD EPYC, Intel Xeon).", "single points in r²SCAN and r²SCAN+rVV10 in VASP, with Bader charges by critic2, and r²SCAN's levels on the fine mesh, 5 runs (107 to 109 atoms): 2,477 to 6,205 s each on 32 vCPUs (AMD EPYC).", "a PBEsol single point in VASP, on the coarse mesh, 5 runs (107 to 109 atoms): 1,010 to 1,165 s each on 16 vCPUs (AMD EPYC, Intel Xeon).", "a RPBE single point in VASP, on the coarse mesh, 5 runs (107 to 109 atoms): 1,160 to 2,128 s each on 16 vCPUs (AMD EPYC, Intel Xeon).", "a search for forms and paths with the learned potential PET-OMat-S 1.0, which only proposes structures (109 atoms): 402 s on 8 vCPUs (AMD EPYC).", "a search for forms and paths with the learned potential PET-MAD-S 1.6, which only proposes structures (109 atoms): 862 s on 8 vCPUs (AMD EPYC).", "the choice of the next runs, with any further paths from the learned potential PET-OMat-S 1.0, 3 runs: 2 s each on 4 vCPUs (AMD EPYC).", "a r²SCAN single point in VASP, to screen a proposed structure, 6 runs (108 to 109 atoms): 899 to 1,473 s each on 16 vCPUs (AMD EPYC, Intel Xeon).", "a r²SCAN relaxation in VASP, with the guest's force constants, 3 runs (108 to 109 atoms): 3,148 to 4,454 s each on 32 vCPUs (AMD EPYC, Intel Xeon).", "a r²SCAN search for a saddle in VASP, with the guest's force constants and a descent to its ends (109 atoms): 5,443 s on 32 vCPUs (AMD EPYC).", "PBEsol single points in VASP, with and without spin, 3 runs (108 to 109 atoms): 1,819 to 3,121 s each on 16 vCPUs (AMD EPYC, Intel Xeon).", "a search for single sites' forms with the learned potential PET-MAD-S 1.6, which only proposes structures (107 atoms): 250 s on 4 vCPUs (AMD EPYC).", "a search for single sites' forms with the learned potential PET-OMat-S 1.0, which only proposes structures (107 atoms): 107 s on 4 vCPUs (AMD EPYC).", "a r²SCAN relaxation in VASP (107 atoms): 1,115 s on 32 vCPUs (Intel Xeon).", "a search for the guest's forms at a vacancy with the learned potential PET-OMat-S 1.0, which only proposes structures (108 atoms): 232 s on 8 vCPUs (AMD EPYC).", "a search for the guest's forms at a vacancy with the learned potential PET-MAD-S 1.6, which only proposes structures (108 atoms): 317 s on 8 vCPUs (AMD EPYC)."]}